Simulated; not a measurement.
{"material": "F-43m ZnSe(110) on F-43m GaAs(110)", "family": "junctions of semiconductors and insulators", "design": {"substrate": "GaAs", "film": "ZnSe", "fit": 1}, "method": "One abrupt interface between two stoichiometric slabs in vacuum, at 0 K, with the film strained to the substrate. Indices are on the axes of each space group's standard setting. Each crystal was relaxed beforehand in r²SCAN+rVV10 in VASP. The learned potential PET-MAD ranked its faces and endings, and with D3 chose the arrangement, and but for magnetic metals and some other magnets set the film's thinning and inner displacements and each slab's far face, which DFT holds as they are. r²SCAN+rVV10 in our DFT code (PAW, 480 eV, dipole correction) relaxed up to 6 Å on each side of the interface, and the same atoms of each slab alone, for up to three pairs of endings. The values are those of the pair with the highest work of separation less the cost of its two cuts, which is the potential's less what the bare slabs gain in DFT. Band edges are those of the unstrained bulk crystals in HSE06, plus any spin–orbit shift from r²SCAN in VASP, lined up by the atoms' potentials in each slab's middle, and followed to the interface along any field there.", "check_against_measurements": {"summary": "The valence offsets were compared with published measurements on 103 pairs, whatever face was measured, and the conduction offsets on 40, many of them derived from measured gaps. They were 0.91 and 0.93 eV off (root mean square). Half of the valence offsets were within 0.38 eV, but 19 missed by over 1 eV, and the worst by 3.9 eV. Sorted afterwards, those with a face that is said to be made neutral by a partly filled plane, or with a warning of a field, did no better than predicting no change, and those with a gap of over 6 eV were about 1.2 eV off. The work and the dipole are unchecked. About a fifth of the library was added after this comparison: most of its magnets, ordered alloys and semimetals, every crystal of over 24 atoms, and those with Pr, Nd or a noble gas.", "properties": {"valence offset": {"bar": "missed, with a mean error in a change of 0.92 eV, against a bar of 0.35 and 1.76 for predicting no change", "least_change_taken_as_resolved": "0.95 eV"}, "conduction offset": {"bar": "missed, with a mean error in a change of 0.70 eV, against a bar of 0.35 and 1.42 for predicting no change", "least_change_taken_as_resolved": "0.95 eV"}}}, "known_limit": "Our DFT code often warns that a k-mesh, which is shifted off Γ, lacks the crystal's symmetry. For 107 bulk crystals with that warning, the HSE06 gaps were within 0.1 eV of VASP's. Its effect on the slabs is untested.", "warnings": ["Nothing tests how far the two crystals would react in time, or whether this interface could be grown. Other faces, endings or oxygen contents can give very different values."], "substrate": {"formula": "GaAs", "space_group": "F-43m", "lattice_lengths_A": [5.65, 5.65, 5.65], "face": "(110)", "cells_in_the_ending": 1, "outer_planes_before_relaxing": "GaAs, GaAs at 2.0 Å", "on_the_relaxed_bare_face": "each element's outermost atom lies at a depth of 0.0 Å for As and 0.7 Å for Ga", "hse06_gap_eV": 1.31, "r2scan_rvv10_gap_without_spin_orbit_coupling_eV": 1.02, "spin_orbit_coupling_included": true, "bare_ionisation_energy_eV": 5.17, "bare_electron_affinity_eV": 3.87}, "film": {"formula": "ZnSe", "space_group": "F-43m", "lattice_lengths_A": [5.645, 5.645, 5.645], "face": "(110)", "cells_in_the_ending": 1, "outer_planes_before_relaxing": "ZnSe, ZnSe at 2.0 Å", "on_the_relaxed_bare_face": "each element's outermost atom lies at a depth of 0.0 Å for Se and 0.6 Å for Zn", "note": "The lattice lengths are the unstrained crystal's, and the bare levels the strained film's.", "hse06_gap_eV": 2.34, "r2scan_rvv10_gap_without_spin_orbit_coupling_eV": 1.87, "spin_orbit_coupling_included": true, "bare_ionisation_energy_eV": 6.17, "bare_electron_affinity_eV": 3.83}, "fit": "1 cell of ZnSe(110) on 1 of GaAs(110), with [1-10] along [1-10], in 22.6 Å² and 44 atoms; the film is strained by +0.1% and +0.1% in the plane and +0.0% along its normal", "values": {"valence_offset_eV": -1.01, "conduction_offset_eV": 0.02, "work_of_separation_J_per_m2": 1.34, "shortest_distance_across_A": 2.41, "interface_dipole_eV": -0.02, "alignment": "between types I and II, as the two conduction edges are nearly level"}, "standard_errors": {}, "definitions": {"valence_offset_eV": "The film's valence edge less the substrate's.", "conduction_offset_eV": "The film's conduction edge less the substrate's.", "work_of_separation_J_per_m2": "The energy to part the interface into two relaxed slabs, with the film still strained.", "shortest_distance_across_A": "The shortest distance between an atom of the substrate and one of the film.", "interface_dipole_eV": "How far joining raises the film's levels against the substrate's, from where a common vacuum level puts them."}, "search": ["the learned potential PET-MAD, with D3's dispersion, relaxed 32 placings, and has a work of separation of 1.30 J/m² for this one", "GaAs ends, before relaxing and in one cell of its face, in GaAs, GaAs at 2.0 Å", "ZnSe ends, before relaxing and in one cell of its face, in ZnSe, ZnSe at 2.0 Å"], "other_endings": [], "bonding": "shortest distance across 2.41 Å (Zn–As, the film's atom first); contacts within 1.17 times their covalent radii and 0.7 Å of both atoms' shortest: Zn–As 4.4 per nm² at 2.41 Å, Se–Ga 4.4 per nm² at 2.49 Å", "structure": {"cell_A": [[3.995, 0.0, 0.0], [0.0, 5.65, 0.0], [0.0, 0.0, 56.0]], "symbols": "Ga As Ga As Ga As Ga As Ga As Ga As Ga As Ga As Ga As Ga As Ga As Ga As Zn Se Zn Se Zn Se Zn Se Zn Se Zn Se Zn Se Zn Se Zn Se Zn Se", "substrate_atoms": 24, "positions_from_the_learned_potential_A": [[1.99, 2.42, 7.52], [3.99, 1.23, 6.85], [3.99, 0.01, 9.01], [1.99, 4.25, 9.11], [2.0, 2.81, 11.1], [3.99, 1.39, 11.07], [0.0, 0.0, 13.09], [2.0, 4.24, 13.09], [2.0, 2.82, 15.08], [0.0, 1.41, 15.08], [0.0, 0.0, 17.08], [2.0, 4.24, 17.08], [2.0, 2.82, 19.08], [0.0, 1.41, 19.08], [0.0, 0.0, 21.08], [2.0, 4.24, 21.08], [2.0, 2.82, 23.07], [0.0, 1.41, 23.07], [0.0, 5.65, 25.07], [2.0, 4.24, 25.06], [2.0, 2.83, 27.06], [0.0, 1.42, 27.06], [0.01, 5.57, 28.99], [2.0, 4.19, 29.08], [0.0, 5.07, 48.52], [2.0, 3.95, 49.15], [2.01, 2.67, 47.08], [0.01, 1.25, 46.98], [0.01, 5.48, 44.98], [2.01, 4.06, 45.03], [2.0, 2.66, 43.01], [0.01, 1.25, 43.01], [0.01, 5.49, 41.02], [2.0, 4.08, 41.02], [2.0, 2.66, 39.02], [0.01, 1.25, 39.02], [0.01, 5.49, 37.03], [2.0, 4.08, 37.03], [2.01, 2.66, 35.05], [0.01, 1.25, 35.03], [0.01, 5.48, 33.05], [2.0, 4.07, 33.05], [2.0, 2.74, 31.0], [0.0, 1.29, 31.06]], "relaxed_positions_A": [[1.99, 2.42, 7.52], [3.99, 1.23, 6.85], [3.99, 0.01, 9.01], [1.99, 4.25, 9.11], [2.0, 2.81, 11.1], [3.99, 1.39, 11.07], [0.0, 0.0, 13.09], [2.0, 4.24, 13.09], [2.0, 2.82, 15.08], [0.0, 1.41, 15.08], [0.0, 0.0, 17.08], [2.0, 4.24, 17.08], [2.0, 2.82, 19.08], [0.0, 1.41, 19.08], [0.0, 0.0, 21.08], [2.0, 4.24, 21.08], [2.0, 2.82, 23.07], [0.0, 1.41, 23.07], [0.0, 5.65, 25.07], [2.0, 4.24, 25.06], [2.0, 2.83, 27.06], [0.0, 1.42, 27.06], [0.01, 5.57, 28.99], [2.0, 4.19, 29.08], [0.0, 5.07, 48.52], [2.0, 3.95, 49.15], [2.01, 2.67, 47.08], [0.01, 1.25, 46.98], [0.01, 5.48, 44.98], [2.01, 4.06, 45.03], [2.0, 2.66, 43.01], [0.01, 1.25, 43.01], [0.01, 5.49, 41.02], [2.0, 4.08, 41.02], [2.0, 2.66, 39.02], [0.01, 1.25, 39.02], [0.01, 5.49, 37.03], [2.0, 4.08, 37.03], [2.01, 2.66, 35.05], [0.01, 1.25, 35.03], [0.01, 5.48, 33.05], [2.0, 4.07, 33.05], [2.0, 2.74, 31.0], [0.0, 1.29, 31.06]], "largest_force_eV_per_A": 0.059}, "run_times": ["structure search with the learned potential PET-MAD and D3 (44 atoms): 69 s on 16 vCPUs (AMD EPYC).", "r²SCAN+rVV10 potentials and edges of a bulk crystal in our DFT code, 2 runs (2 atoms): 5 to 9 s each on 16 vCPUs (Intel Xeon).", "HSE06 band edges of a bulk crystal in our DFT code, 2 runs (2 atoms): 6 to 11 s each on 16 vCPUs (AMD EPYC, Intel Xeon).", "r²SCAN+rVV10 relaxation of a slab in our DFT code, 3 runs (20 to 44 atoms): 17 to 41 s each on 16 vCPUs (AMD EPYC).", "r²SCAN+rVV10 single point of a slab in our DFT code, 3 runs (20 to 44 atoms): 30 to 56 s each on 16 vCPUs (AMD EPYC, Intel Xeon)."]}